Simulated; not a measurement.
{"property": "nucleation of a metal on a surface: a small cluster, flat against heaped", "metal": "Au", "atoms": 6, "substrate": "α-cristobalite SiO₂(101) with 4.9 F per nm²", "series": ["Au clusters on α-cristobalite SiO₂(101) with 4.9 F per nm², by the number of atoms", "Clusters of 6 atoms on α-cristobalite SiO₂(101) with 4.9 F per nm², by the metal", "Clusters of 6 Au atoms, by the substrate"], "slab": "The slab was cut from the bulk crystal, with two sheets of tetrahedra. Its lowest layers are held at the bulk's places, and their cut bonds are capped with H. Its top was annealed with the learned potential PET-MAD-S 1.6, and r²SCAN+rVV10 then chose among several forms. Its cell has 104 atoms.", "method": "Plane-wave PAW DFT, with a dipole correction, a 2×2 k-mesh and 0.03 eV of Gaussian smearing, from which the energies are extrapolated to none. r²SCAN+rVV10 (cutoff 570 eV) chose the structures. PBEsol (510 eV) and rev-vdW-DF2 (510 eV) relaxed those again wherever they give a value, with no wider search. All are on r²SCAN+rVV10's lattice. HSE06+D3(BJ) (510 eV) gives single points on r²SCAN+rVV10's structures. In the DFT code each final energy had a search for lower electronic states with collinear spins, which doesn't try every magnetic order. There is no spin–orbit, zero-point or thermal term, and no vibrations were calculated. The free atom is in each method's lowest state, which needn't be the real atom's.", "search": "The learned potentials PET-MAD-S v1.6.0 and PET-OMat-S v1.0.0 (with D3) and a third one relaxed 490 random, grown and altered starts, and any that split or came within 4.3 Å of its periodic image was dropped. r²SCAN+rVV10 at 450 eV on a 1×1 k-mesh shifted off Γ began to relax 20 of their low structures, and went on with 8, of which 4 had the full settings. A potential also chose some of the relaxations' steps, but every structure here ends on DFT's own forces (at most 0.06 eV/Å, or 0.08 in the other relaxed methods).", "definitions": "A cluster is heaped if an atom sits on top of others, or stands over 1.2 Å above one and clearly further from the slab, so an upright one counts. Any other is called flat, and can be tilted, puckered or even three-dimensional. Either may be a saddle. One under which a bond of the slab has parted counts apart, as reacted. Reactions, alloying and defects weren't searched for. But for their difference, the energies are of the lower of flat and heaped, and a positive binding is a gain.", "known_errors": "This method missed our own marks against measurements. In r²SCAN+rVV10, dimers' binding on metals had a median error of 47% (0.09 eV; always guessing the measured median gives 34%), too strong in 6 of 14, with the right sign in 10 of 11 changes over 0.1 eV. Lone atoms' binding, nearly all on metals, had a median error of 26% (0.53 eV; always guessing the measured median gives 15%), too strong in 21 of 26, with the right sign in 48 of 62 changes over 0.1 eV. Whether the flat cluster of six is the lower gave the observed wetting in 50 of 59 pairs, and wrongly said 'wets' in 9 and 'does not wet' in 0, while guessing that metals alone are wetted gets 50. No nitride, silica or passivated face was among these. A search of twice the effort from another seed, on 25 random pairs of this sort, ended over 0.1 eV lower for 8 of 129 structures and as much higher for 1 (by at most 1.2 eV, or 11% of that one's binding against free atoms). It found 6 forms that the first hadn't, and missed 3. With a denser mesh (and a metal one layer thicker) or a wider sheet, the binding per atom of 12 clusters of four against free atoms moved by at most 0.09 eV (2%). Heaped less flat moved by at most 0.11 eV (10% of its mean size), but for one case whose new search missed the lowest heap, by 2.0 eV.", "note": "Its flat form's atoms differ in height by 1.3 Å, so that form isn't a level layer.", "energies_eV": {"heaped less flat, for the whole cluster (positive if flat is lower)": {"r²SCAN+rVV10": 0.04, "rev-vdW-DF2": 0.04, "HSE06+D3(BJ)": 0.06}, "binding per atom, against lone adatoms": {"r²SCAN+rVV10": 1.94, "PBEsol": 2.13, "rev-vdW-DF2": 1.87, "HSE06+D3(BJ)": 1.77}, "binding of the last atom, against a lone adatom": {"r²SCAN+rVV10": 3.18, "PBEsol": 3.4, "rev-vdW-DF2": 3.06}, "energy per atom over the bulk metal": {"r²SCAN+rVV10": 1.53, "PBEsol": 1.49, "rev-vdW-DF2": 1.31}, "binding per atom, against free atoms": {"r²SCAN+rVV10": 2.29, "PBEsol": 2.24, "rev-vdW-DF2": 2.06, "HSE06+D3(BJ)": 2.02}, "binding against two clusters, of 4 and 2 atoms": {"r²SCAN+rVV10": 2.89, "PBEsol": 3.04, "rev-vdW-DF2": 2.72, "HSE06+D3(BJ)": 2.84}, "binding against two clusters, of 3 and 3 atoms": {"r²SCAN+rVV10": 4.13, "PBEsol": 4.5, "rev-vdW-DF2": 3.97}}, "agreement_on_the_sign": {"heaped less flat, for the whole cluster (positive if flat is lower)": "too close to tell, as a value is within 0.05 eV of zero", "binding per atom, against lone adatoms": "all 4 methods agree"}, "changes_of_form": ["In PBEsol the flat cluster became heaped."], "structures_in_r²SCAN+rVV10": {"surface_cell_ang": [[12.86, 0.0], [-2.05, 12.69]], "flat": {"shape": "planar", "raised_atoms": 0, "distances_between_neighbours_ang": [2.58, 2.59, 2.59, 2.59, 2.59, 2.59, 2.75, 2.76, 2.76], "each_atom's_nearest_in_the_slab_ang": ["F 3.37", "F 2.96, F 3.29", "F 2.96", "O 3.28", "F 2.91, F 3.15, O 3.23", "F 3.41"], "heights_over_the_clean_slab's_highest_atom_but_H_ang": [1.77, 1.64, 2.33, 1.42, 1.1, 2.44], "largest_move_of_a_slab_atom_but_H_ang": 0.23, "bader_charge_e": 0.09, "atoms'_Hirshfeld_moments_muB": [0.0, 0.0, 0.0, 0.0, 0.0, 0.0], "moment_of_the_cell_muB": 0.0, "highest_filled_and_lowest_empty_level_on_the_mesh_from_the_vacuum_eV": [-5.99, -3.63], "binding_within_the_cluster_lifted_off_and_frozen_eV": 12.87, "binding_of_that_frozen_cluster_to_the_slab_eV": 0.89, "distance_to_its_periodic_image_ang": 8.0, "atoms_from_its_middle_ang": ["Au -1.52 0.46 -0.01", "Au 2.86 -0.80 -0.14", "Au 1.13 0.99 0.55", "Au 0.38 -1.50 -0.36", "Au -2.14 -1.97 -0.68", "Au -0.71 2.82 0.65"], "nearest_slab_atoms_ang": ["F -4.80 -1.53 -1.79", "F 0.75 1.25 -2.38", "F 4.51 -2.12 -2.22", "F -1.07 -4.72 -1.79", "O -2.17 -3.28 -3.63", "O 0.44 -3.17 -3.19", "F 4.35 1.64 -1.78", "O -3.30 0.02 -3.19", "F 0.61 4.80 -1.79"]}, "heaped": {"shape": "planar", "raised_atoms": 1, "distances_between_neighbours_ang": [2.59, 2.59, 2.59, 2.59, 2.6, 2.61, 2.71, 2.75, 2.76], "each_atom's_nearest_in_the_slab_ang": ["F 3.88", "F 2.86, F 3.07", "F 3.64", "F 2.92", "F 2.96", "F 2.86"], "heights_over_the_clean_slab's_highest_atom_but_H_ang": [2.96, 1.35, 2.16, 2.33, 1.39, 1.28], "largest_move_of_a_slab_atom_but_H_ang": 0.24, "bader_charge_e": 0.08, "atoms'_Hirshfeld_moments_muB": [0.0, 0.0, 0.0, 0.0, 0.0, 0.0], "moment_of_the_cell_muB": 0.0, "highest_filled_and_lowest_empty_level_on_the_mesh_from_the_vacuum_eV": [-5.93, -3.58], "binding_within_the_cluster_lifted_off_and_frozen_eV": 12.87, "binding_of_that_frozen_cluster_to_the_slab_eV": 0.84, "distance_to_its_periodic_image_ang": 7.9, "atoms_from_its_middle_ang": ["Au 0.66 -2.72 1.05", "Au 2.19 1.96 -0.57", "Au 1.53 -0.41 0.25", "Au -1.17 -0.98 0.42", "Au -0.36 1.43 -0.52", "Au -2.85 0.72 -0.63"], "nearest_slab_atoms_ang": ["F 3.70 3.98 -1.91", "F -5.41 0.83 -1.89", "F -1.73 -2.52 -2.00", "F 0.08 3.61 -2.48", "F 3.98 0.23 -2.36", "O -3.95 2.38 -3.31"]}}, "states_in_HSE06+D3(BJ)": {"flat": {"moment_of_the_cell_muB": 0.0, "highest_filled_and_lowest_empty_level_on_the_mesh_from_the_vacuum_eV": [-6.4, -3.28]}, "heaped": {"moment_of_the_cell_muB": 0.0, "highest_filled_and_lowest_empty_level_on_the_mesh_from_the_vacuum_eV": [-6.32, -3.24]}, "clean slab": {"band_edges_from_the_vacuum_on_a_2x2_mesh_through_Gamma_eV": [-10.29, -2.06]}, "D3's_part_of_heaped_less_flat_which_can_jump_with_coordination_eV": 0.06}, "lone_adatom": {"binding_against_the_free_atom_eV": {"r²SCAN+rVV10": 0.35, "PBEsol": 0.11, "rev-vdW-DF2": 0.19, "HSE06+D3(BJ)": 0.25}, "in_r²SCAN+rVV10": {"each_atom's_nearest_in_the_slab_ang": ["O 3.10, O 3.21, O 3.22, F 3.29, O 3.31, F 3.42"], "heights_over_the_clean_slab's_highest_atom_but_H_ang": [0.55], "largest_move_of_a_slab_atom_but_H_ang": 0.06, "bader_charge_e": 0.03, "atoms'_Hirshfeld_moments_muB": [0.8], "moment_of_the_cell_muB": 1.0, "highest_filled_and_lowest_empty_level_on_the_mesh_from_the_vacuum_eV": [-6.41, -5.21]}}, "free_atom's_unpaired_electrons": {"r²SCAN+rVV10": 1.0, "PBEsol": 1.0, "rev-vdW-DF2": 1.0, "HSE06+D3(BJ)": 1.0}, "bulk_metal_cohesive_energy_eV": {"r²SCAN+rVV10": 3.82, "PBEsol": 3.73, "rev-vdW-DF2": 3.37}, "clean_slab_in_r²SCAN+rVV10": {"band_edges_from_the_vacuum_on_a_2x2_mesh_through_Gamma_eV": [-9.39, -2.32]}, "other_runs": "Those of the lone adatom, the clean slab and the other references are in this pair's record of two atoms, and each smaller cluster's in its own.", "run_times": ["relaxations with a learned potential, and not DFT, 5 runs (110 atoms): 3 to 22 s each on one shared H100.", "search for a cluster's structures on the learned potential PET-MAD-S v1.6.0 (110 atoms): 737 s on 8 vCPUs (AMD EPYC).", "search for a cluster's structures on the learned potential PET-OMat-S v1.0.0 (110 atoms): 899 s on 8 vCPUs (AMD EPYC).", "r²SCAN+rVV10 points of a first look at a cluster, in the DFT code, 9 runs (110 atoms): 104 to 324 s each on 8 vCPUs (AMD EPYC, AMD EPYC 9755, Intel Xeon).", "r²SCAN+rVV10 points of a first look at a cluster (first steps chosen on PET-OMat-S v1.0.0, corrected to them), in the DFT code, 6 runs (110 atoms): 160 to 429 s each on 8 vCPUs (AMD EPYC 9755, Intel Xeon).", "r²SCAN+rVV10 points of a first look at a cluster (first steps chosen on PET-MAD-S v1.6.0, corrected to them), in the DFT code, 5 runs (110 atoms): 113 to 262 s each on 8 vCPUs (AMD EPYC, AMD EPYC 9755, Intel Xeon).", "r²SCAN+rVV10 points that relax a cluster, in the DFT code, 5 runs (110 atoms): 113 to 268 s each on 8 vCPUs (AMD EPYC, AMD EPYC 9755, Intel Xeon).", "r²SCAN+rVV10 points that relax a cluster (first steps chosen on PET-MAD-S v1.6.0, corrected to them), in the DFT code, 3 runs (110 atoms): 71 to 204 s each on 8 vCPUs (AMD EPYC 9755).", "r²SCAN+rVV10 points that relax a cluster, with the search for lower states, in the DFT code, 3 runs (110 atoms): 312 to 444 s each on 16 vCPUs (Intel Xeon).", "r²SCAN+rVV10 points that relax a cluster, with the search for lower states (first steps chosen on PET-MAD-S v1.6.0, corrected to them), in the DFT code (110 atoms): 379 s on 16 vCPUs (AMD EPYC).", "PBEsol points that relax a cluster, with the search for lower states, in the DFT code, 2 runs (110 atoms): 324 to 343 s each on 16 vCPUs (AMD EPYC 9755, Intel Xeon).", "rev-vdW-DF2 points that relax a cluster, with the search for lower states, in the DFT code, 2 runs (110 atoms): 343 to 395 s each on 16 vCPUs (AMD EPYC 9755, Intel Xeon).", "HSE06+D3(BJ) single point of a cluster on its slab, with the search for lower states, in the DFT code, 2 runs (110 atoms): 1,614 to 2,053 s each on 32 vCPUs (AMD EPYC 9755).", "r²SCAN+rVV10 single points of a cluster lifted off its slab, with the search for lower states, in the DFT code, 2 runs (6 atoms): 92 to 112 s each on 8 vCPUs (AMD EPYC 9755, Intel Xeon)."]}